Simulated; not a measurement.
{"formula": "ScNbRh6", "space_group": "Fm-3m", "property": "plasma frequency and Fermi velocity", "method": {"name": "r²SCAN", "program": "The DFT code and BoltzTraP2 26.3.1", "known_error": "In our tests on 28 metals, its plasma frequencies missed the measured ones by 13% in the median and were mostly too high, most of all in the magnets Fe and FeSn, at 1.7 and 2.6 times the measured."}, "notes": ["BoltzTraP2 interpolated the bands from 165 irreducible k-points. The sums over the Fermi surface are at 300 K, without spin–orbit coupling. The plasma frequency is Drude's, unscreened. All electrons are taken to have one mean free path λ, which isn't calculated. Correlations that make electrons heavier are left out."], "values": {"plasma_frequency_eV": 6.1, "rms_fermi_velocity_1e5_m_per_s": 6.03, "resistivity_times_mean_free_path_1e-16_ohm_m2": 8.43}, "structure": {"cell": {"a": 7.756}, "sites": [["Sc", "4a", 0, 0, 0], ["Nb", "4b", 0.5, 0.5, 0.5], ["Rh", "24d", 0, 0.25, 0.25]], "relaxed_in": "r²SCAN", "starting_structure": "a guess, made by putting other elements into another crystal's structure, and relaxing or resizing it with learned potentials"}, "ground_state": {"method": "r²SCAN", "program": "dft", "energy_above_hull_meV_per_atom": 0, "magnetic_order": "none"}, "notes_on_the_results": {"notes": ["On their own k-mesh, these sums have 0.57 states per eV and atom at the Fermi level."]}, "run_times": {"this_property": ["r²SCAN single point with band energies, 3 runs (8 atoms, 7×7×7 k-mesh): from 9 s (bands at 35 k-points) to 18 s (bands at 165 k-points) on 4 vCPUs (AMD EPYC), summing to 37 s.", "r²SCAN single point with band energies, 2 runs (8 atoms, 7×7×7 k-mesh, bands at 320 k-points): 11 to 13 s each on 16 vCPUs (AMD EPYC).", "BoltzTraP2, band interpolation and Boltzmann transport, 3 runs (8 atoms, 12 bands): from 11 s (35 irreducible k-points) to 16 s (165 irreducible k-points) on 4 vCPUs (AMD EPYC), summing to 38 s.", "Together these used 11 vCPU-minutes."]}}